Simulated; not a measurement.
{"formula": "CaRhGe3", "space_group": "I4mm", "property": "plasma frequency and Fermi velocity", "method": {"name": "r²SCAN", "program": "The DFT code and BoltzTraP2 26.3.1", "known_error": "In our tests on 28 metals, its plasma frequencies missed the measured ones by 13% in the median and were mostly too high, most of all in the magnets Fe and FeSn, at 1.7 and 2.6 times the measured."}, "notes": ["BoltzTraP2 interpolated the bands from 180 irreducible k-points. The sums over the Fermi surface are at 300 K, without spin–orbit coupling. The plasma frequency is Drude's, unscreened. All electrons are taken to have one mean free path λ, which isn't calculated. Correlations that make electrons heavier are left out."], "structure": {"cell": {"a": 4.38, "c": 10.051}, "sites": [["Ca", "2a", 0, 0, 0], ["Rh", "2a", 0, 0, 0.3514], ["Ge", "2a", 0, 0, 0.5878], ["Ge", "4b", 0, 0.5, 0.2451]], "relaxed_in": "r²SCAN", "starting_structure": "a guess, made by putting other elements into another crystal's structure, and relaxing or resizing it with learned potentials"}, "values": {"plasma_frequency_eV": 4.27, "rms_fermi_velocity_1e5_m_per_s": 6.37, "resistivity_times_mean_free_path_1e-16_ohm_m2": 18.3, "lowest_plasma_frequency_eV": 3.92, "highest_plasma_frequency_eV": 4.89, "resistivity_times_mean_free_path_along_best_axis_1e-16_ohm_m2": 13.8, "resistivity_times_mean_free_path_along_worst_axis_1e-16_ohm_m2": 21.9}, "ground_state": {"method": "r²SCAN", "program": "dft", "energy_above_hull_meV_per_atom": 37, "magnetic_order": "none"}, "notes_on_the_results": {"notes": ["The plasma frequency is 3.92 eV in the ab plane and 4.89 along c, with a root mean square of 4.27. On their own k-mesh, these sums have 0.33 states per eV and atom at the Fermi level.", "The resistivity times λ is 21.9 × 10⁻¹⁶ Ω m² in the ab plane and 13.8 along c, with a harmonic mean of 18.3."]}, "run_times": {"this_property": ["r²SCAN single point with band energies, 3 runs (5 atoms, 512 k-points): from 14 s (bands at 89 k-points) to 26 s (bands at 320 k-points) on 4 vCPUs (AMD EPYC), summing to 60 s.", "BoltzTraP2, band interpolation and Boltzmann transport, 2 runs (5 atoms, 4 bands): 6 s (89 irreducible k-points) and 8 s (180 irreducible k-points) on 4 vCPUs (AMD EPYC).", "Together these used 4.9 vCPU-minutes."]}}